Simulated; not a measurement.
{"material": "Pbam Ti₉Se₂(010) on Pnma Zr₃N₄(100)", "family": "metals on semiconductors and insulators", "design": {"substrate": "Zr3N4", "film": "Ti9Se2", "fit": 1}, "method": "One abrupt interface between two stoichiometric slabs in vacuum, at 0 K, with the film strained to the substrate. Indices are on the axes of each space group's standard setting. Each crystal was relaxed beforehand in r²SCAN+rVV10 in VASP. The learned potential PET-MAD ranked its faces and endings, and with D3 chose the arrangement, and but for magnetic metals and some other magnets set the film's thinning and inner displacements and each slab's far face, which DFT holds as they are. r²SCAN+rVV10 in our DFT code (PAW, 480 eV, dipole correction) relaxed up to 6 Å on each side of the interface, and the same atoms of each slab alone, for up to three pairs of endings. The values are those of the pair with the highest work of separation less the cost of its two cuts, which is the potential's less what the bare slabs gain in DFT. Band edges are those of the unstrained bulk crystals in HSE06, plus any spin–orbit shift from r²SCAN in VASP, lined up by the atoms' potentials in each slab's middle, and followed to the interface along any field there.", "check_against_measurements": {"summary": "The barriers were compared with published measurements on 249 pairs, whatever face was measured and with a pair's two barriers related by its measured gap, and were 0.45 eV off for electrons and 0.53 for holes (root mean square), with the largest misses on wide gaps. Their differences between two substrates under one metal beat predicting none, though for electrons only narrowly without the gaps of over 5 eV, but those between two metals on one substrate didn't: they were 0.44 eV off against 0.38, though 70% of those measured at 0.2 eV or more had the right sign. The works were compared with those of 62 pairs, mostly from liquid drops on ceramics or glass and then raised by 28% (the median by which the solid metals' calculated surface energies exceed their liquids' measured surface tensions), and were 0.76 J/m² too high on average, most of all on nitrides, SiC and diamond, and their differences were worse than predicting none (1.04 against 0.54 J/m²). The dipole is unchecked. Where two metals' barriers were calculated to differ by 0.65 eV or more, the measured difference was typically a third of that, so a ranking of metals is the calculation's, and may not hold in real contacts. The 25 electron barriers that were calculated at 0.6 eV or less, with 1.5 eV or more for holes, were 0.5 eV too low on average. About a fifth of the library was added after this comparison: most of its magnets, ordered alloys and semimetals, every crystal of over 24 atoms, and those with Pr, Nd or a noble gas. Eleven electron barriers with those metals, seven of them Cr's, were then 0.77 eV off, or 0.43 without Cr on BN, which was 2.2 eV too low. Three more were stopped unfinished.", "properties": {"electron barrier": {"bar": "missed, with an error in a change of substrate of 0.63 eV, against a bar of 0.40 and 1.31 for predicting no change", "least_change_taken_as_resolved": "0.65 eV"}, "hole barrier": {"bar": "missed, with an error in a change of substrate of 0.80 eV, against a bar of 0.40 and 1.71 for predicting no change", "least_change_taken_as_resolved": "0.8 eV"}}, "failed": {"a barrier's change between two metals on one substrate": "an error of 0.44 eV, against a bar of 0.40 and 0.38 for predicting no change", "work of separation": "an error in a change of 1.04 J/m², against a bar of 0.45 and 0.54 for predicting no change"}}, "known_limit": "Against measurements of liquid metals on crystals with a gap, this method's works of separation did worse than predicting no change. They are those of ideal, clean faces, and can be many times the measured ones, above all on diamond, SiC and nitrides.", "warnings": ["Only those faces of Zr₃N₄ that have small cells were tried, so it may have one of lower energy.", "Nothing tests how far the two crystals would react in time, or whether this interface could be grown. Other faces, endings or oxygen contents can give very different values."], "caution": "Some of these results are doubtful; see the notes after them.", "substrate": {"formula": "Zr3N4", "space_group": "Pnma", "lattice_lengths_A": [9.764, 3.279, 10.813], "face": "(100)", "cells_in_the_ending": 1, "outer_planes_before_relaxing": "N, Zr at 0.7 Å, ZrN at 1.1 Å, N at 1.5 Å (the cut goes through a plane of N₂, and leaves it partly filled, with N)", "on_the_relaxed_bare_face": "each element's outermost atom lies at a depth of 0.0 Å for N and 0.3 Å for Zr", "hse06_gap_eV": 1.95, "r2scan_rvv10_gap_without_spin_orbit_coupling_eV": 1.4, "spin_orbit_coupling_included": true, "bare_ionisation_energy_eV": 5.42, "bare_electron_affinity_eV": 3.47}, "film": {"formula": "Ti9Se2", "space_group": "Pbam", "lattice_lengths_A": [6.796, 15.381, 3.469], "face": "(010)", "cells_in_the_ending": 1, "outer_planes_before_relaxing": "TiSe, Ti at 1.1 Å, Ti at 2.0 Å, Ti at 2.4 Å", "on_the_relaxed_bare_face": "each element's outermost atom lies at a depth of 0.0 Å for Se and 0.3 Å for Ti", "note": "The lattice lengths are the unstrained crystal's, and the bare levels the strained film's.", "bare_work_function_eV": 4.0}, "fit": "3 cells of Ti₉Se₂(010) on 2 of Zr₃N₄(100), with [100] along [010], in 70.9 Å² and 206 atoms; the film is strained by +3.9% and −3.5% in the plane and −0.4% along its normal", "values": {"electron_barrier_eV": 0.04, "hole_barrier_eV": 1.92, "work_of_separation_J_per_m2": 2.32, "shortest_distance_across_A": 1.92, "interface_dipole_eV": 0.49}, "standard_errors": {"electron_barrier_eV": 0.2, "hole_barrier_eV": 0.2, "interface_dipole_eV": 0.2}, "definitions": {"electron_barrier_eV": "The substrate's conduction edge less the Fermi level.", "hole_barrier_eV": "The Fermi level less the substrate's valence edge.", "work_of_separation_J_per_m2": "The energy to part the interface into two relaxed slabs, with the film still strained.", "shortest_distance_across_A": "The shortest distance between an atom of the substrate and one of the film.", "interface_dipole_eV": "How far joining raises the film's levels against the substrate's, from where a common vacuum level puts them.", "standard_errors": "Rough allowances for tied endings, a field in a slab, charge in r²SCAN's bands or a semimetal's gap on the k-mesh. They aren't statistical, and leave out the method's own error."}, "search": ["the learned potential PET-MAD, with D3's dispersion, relaxed 48 placings of 3 pairs of endings, and has a work of separation of 2.58 J/m² for this one", "Zr₃N₄ ends, before relaxing and in one cell of its face, in N, Zr at 0.7 Å, ZrN at 1.1 Å, N at 1.5 Å (the cut goes through a plane of N₂, and leaves it partly filled, with N)", "Ti₉Se₂ ends, before relaxing and in one cell of its face, in TiSe, Ti at 1.1 Å, Ti at 2.0 Å, Ti at 2.4 Å"], "other_endings": ["in the same DFT with Zr₃N₄ ending in ZrN, N at 0.9 Å, ZrN at 1.3 Å, Zr at 1.6 Å (the cut goes through a plane of ZrN₂, and leaves it partly filled, with ZrN), which ranks 0.39 J/m² behind: electron barrier 0.17 eV, hole barrier 1.78 eV, dipole +0.52 eV and work of separation 1.85 J/m², with a bare ionisation energy of 5.26 eV for Zr₃N₄ and Ti–N nearest across (its joined cell's furthest atom, of N, moved 1.38 Å; less sure, for charge in r²SCAN's own bands, a rearranged joined cell and the start of a reaction or of mixing)", "in the same DFT with Zr₃N₄ ending in ZrN, N at 1.2 Å, ZrN at 1.6 Å, Zr at 1.9 Å (the cut goes through a plane of ZrN₂, and leaves it partly filled, with ZrN), which ranks 0.63 J/m² behind: electron barrier 0.23 eV, hole barrier 1.73 eV, dipole −0.05 eV and work of separation 1.58 J/m², with a bare ionisation energy of 5.78 eV for Zr₃N₄ and Ti–N nearest across (its joined cell's furthest atom, of Zr, moved 1.09 Å)"], "bonding": "shortest distance across 1.92 Å (Ti–N, the film's atom first); contacts within 1.17 times their covalent radii and 0.7 Å of both atoms' shortest: Ti–N 12.7 per nm² at 1.92–2.37 Å, Se–Zr 2.8 per nm² at 2.62–2.87 Å, Ti–Zr 1.4 per nm² at 3.48 Å", "structure": {"cell_A": [[6.559, 0.0, 0.0], [0.0, 10.813, 0.0], [0.0, 0.0, 51.84]], "symbols": "N Zr N Zr N Zr N N Zr N Zr N Zr N N Zr N Zr N Zr N N Zr N Zr N Zr N N Zr N Zr N Zr N N Zr N Zr N Zr N N Zr N Zr N Zr N N Zr N Zr N Zr N N Zr N Zr N Zr N N Zr N Zr N Zr N N Zr N Zr N Zr N N Zr N Zr N Zr N N Zr N Zr N Zr N N Zr N Zr N Zr N N Zr N Zr N Zr N N Zr N Zr N Zr N N Zr N Zr N Zr N N Zr N Zr N Zr N N Zr N Zr N Zr N N Zr N Zr N Zr N Ti Se Ti Ti Ti Ti Ti Ti Ti Se Ti Ti Se Ti Ti Ti Ti Ti Ti Ti Se Ti Ti Se Ti Ti Ti Ti Ti Ti Ti Se Ti Ti Se Ti Ti Ti Ti Ti Ti Ti Se Ti Ti Se Ti Ti Ti Ti Ti Ti Ti Se Ti Ti Se Ti Ti Ti Ti Ti Ti Ti Se Ti", "substrate_atoms": 140, "positions_from_the_learned_potential_A": [[2.46, 2.87, 6.59], [0.81, 4.01, 6.88], [2.46, 0.19, 7.01], [0.82, 9.99, 7.59], [2.46, 5.67, 7.52], [0.82, 6.86, 8.32], [2.46, 8.45, 8.36], [0.82, 3.2, 8.77], [2.46, 1.74, 8.43], [0.82, 0.17, 9.46], [2.46, 4.37, 9.98], [0.82, 5.77, 9.99], [2.46, 9.45, 10.35], [2.46, 2.43, 10.92], [0.82, 8.4, 11.06], [0.82, 1.35, 11.64], [2.46, 5.1, 11.97], [0.82, 6.42, 12.01], [2.46, 10.62, 12.37], [0.82, 9.22, 13.23], [2.46, 7.73, 13.28], [0.82, 2.32, 13.54], [2.46, 3.81, 13.59], [0.82, 5.21, 14.45], [2.46, 1.01, 14.8], [0.82, 10.51, 14.84], [2.46, 6.75, 15.18], [2.46, 2.96, 15.8], [0.82, 7.85, 15.9], [0.82, 4.06, 16.52], [2.46, 0.3, 16.85], [0.82, 9.8, 16.9], [2.46, 5.6, 17.25], [0.82, 7.0, 18.11], [2.46, 8.49, 18.16], [0.82, 3.09, 18.42], [2.46, 1.6, 18.47], [0.82, 0.2, 19.33], [2.46, 4.4, 19.68], [0.82, 5.71, 19.73], [2.46, 9.47, 20.06], [2.46, 2.44, 20.68], [0.82, 8.37, 20.78], [0.82, 1.35, 21.41], [2.46, 5.1, 21.74], [0.82, 6.42, 21.78], [2.46, 10.62, 22.13], [0.82, 9.22, 22.99], [2.46, 7.73, 23.04], [0.82, 2.32, 23.3], [2.46, 3.81, 23.35], [0.82, 5.21, 24.21], [2.46, 1.01, 24.57], [0.82, 10.51, 24.61], [2.43, 6.76, 24.9], [2.45, 2.99, 25.58], [0.81, 7.8, 25.74], [0.84, 4.15, 26.28], [2.42, 0.38, 26.59], [0.88, 9.75, 26.52], [2.42, 5.61, 27.11], [0.8, 7.2, 28.16], [2.51, 8.63, 27.92], [0.78, 3.2, 28.24], [2.52, 1.6, 28.2], [0.97, 0.49, 29.27], [2.42, 4.54, 29.14], [0.8, 5.7, 29.75], [2.55, 9.71, 29.78], [0.81, 8.47, 30.02], [5.73, 2.87, 6.59], [4.09, 4.01, 6.88], [5.74, 0.19, 7.01], [4.1, 9.99, 7.59], [5.74, 5.67, 7.52], [4.1, 6.86, 8.32], [5.74, 8.45, 8.36], [4.1, 3.2, 8.77], [5.74, 1.74, 8.43], [4.1, 0.17, 9.46], [5.74, 4.37, 9.98], [4.1, 5.77, 9.99], [5.74, 9.45, 10.35], [5.74, 2.43, 10.92], [4.1, 8.4, 11.06], [4.1, 1.35, 11.64], [5.74, 5.1, 11.97], [4.1, 6.42, 12.01], [5.74, 10.62, 12.37], [4.1, 9.22, 13.23], [5.74, 7.73, 13.28], [4.1, 2.32, 13.54], [5.74, 3.81, 13.59], [4.1, 5.21, 14.45], [5.74, 1.01, 14.8], [4.1, 10.51, 14.84], [5.74, 6.75, 15.18], [5.74, 2.96, 15.8], [4.1, 7.85, 15.9], [4.1, 4.06, 16.52], [5.74, 0.3, 16.85], [4.1, 9.8, 16.9], [5.74, 5.6, 17.25], [4.1, 7.0, 18.11], [5.74, 8.49, 18.16], [4.1, 3.09, 18.42], [5.74, 1.6, 18.47], [4.1, 0.2, 19.33], [5.74, 4.4, 19.68], [4.1, 5.71, 19.73], [5.74, 9.47, 20.06], [5.74, 2.44, 20.68], [4.1, 8.37, 20.78], [4.1, 1.35, 21.41], [5.74, 5.1, 21.74], [4.1, 6.42, 21.78], [5.74, 10.62, 22.13], [4.1, 9.22, 22.99], [5.74, 7.73, 23.04], [4.1, 2.32, 23.3], [5.74, 3.81, 23.35], [4.1, 5.21, 24.21], [5.74, 1.01, 24.57], [4.1, 10.51, 24.61], [5.73, 6.77, 24.92], [5.72, 2.88, 25.76], [4.08, 7.83, 25.67], [4.06, 4.12, 26.23], [5.82, 0.26, 26.62], [4.09, 9.85, 26.67], [5.71, 5.63, 27.17], [4.04, 7.05, 27.78], [5.66, 8.55, 27.87], [4.1, 3.21, 28.29], [5.73, 1.82, 27.91], [4.12, 0.24, 28.81], [5.62, 4.69, 29.13], [3.93, 5.99, 29.66], [5.93, 9.91, 29.39], [2.88, 8.55, 32.08], [4.13, 4.99, 44.99], [2.21, 6.79, 45.25], [6.21, 6.79, 44.29], [1.53, 4.99, 43.46], [3.66, 6.79, 42.97], [5.49, 4.99, 42.34], [0.73, 6.79, 41.45], [2.8, 4.99, 40.97], [4.73, 6.8, 40.15], [2.22, 6.79, 39.22], [0.26, 4.98, 39.09], [3.54, 4.98, 37.78], [5.5, 6.79, 37.65], [1.46, 6.79, 36.72], [6.09, 4.97, 35.9], [3.98, 6.75, 35.48], [2.25, 5.01, 34.28], [0.34, 6.72, 34.11], [4.82, 4.93, 33.4], [3.2, 6.57, 31.52], [5.66, 6.76, 31.9], [0.87, 4.98, 31.7], [4.13, 8.6, 44.99], [2.21, 10.4, 45.25], [6.21, 10.4, 44.29], [1.53, 8.6, 43.46], [3.66, 10.4, 42.97], [5.49, 8.59, 42.34], [0.73, 10.4, 41.45], [2.8, 8.59, 40.97], [4.73, 10.4, 40.15], [2.22, 10.39, 39.22], [0.26, 8.58, 39.09], [3.54, 8.58, 37.78], [5.5, 10.4, 37.65], [1.46, 10.4, 36.72], [6.05, 8.58, 35.86], [3.99, 10.32, 35.43], [2.21, 8.53, 34.44], [0.36, 10.49, 34.0], [4.66, 8.51, 33.31], [2.8, 10.59, 32.63], [5.38, 10.5, 31.88], [0.89, 8.57, 31.92], [4.13, 1.39, 44.99], [2.21, 3.19, 45.25], [6.21, 3.19, 44.29], [1.53, 1.39, 43.46], [3.66, 3.19, 42.97], [5.49, 1.38, 42.34], [0.73, 3.19, 41.45], [2.8, 1.39, 40.97], [4.73, 3.2, 40.15], [2.22, 3.19, 39.22], [0.26, 1.37, 39.09], [3.54, 1.37, 37.78], [5.5, 3.19, 37.65], [1.46, 3.19, 36.72], [6.05, 1.41, 35.89], [3.98, 3.32, 35.46], [2.31, 1.43, 34.77], [0.46, 3.1, 33.82], [4.81, 1.55, 33.47], [2.89, 3.12, 32.27], [5.51, 3.16, 31.53], [0.86, 1.29, 31.27]], "relaxed_positions_A": [[2.46, 2.87, 6.59], [0.81, 4.01, 6.88], [2.46, 0.19, 7.01], [0.82, 9.99, 7.59], [2.46, 5.67, 7.52], [0.82, 6.86, 8.32], [2.46, 8.45, 8.36], [0.82, 3.2, 8.77], [2.46, 1.74, 8.43], [0.82, 0.17, 9.46], [2.46, 4.37, 9.98], [0.82, 5.77, 9.99], [2.46, 9.45, 10.35], [2.46, 2.43, 10.92], [0.82, 8.4, 11.06], [0.82, 1.35, 11.64], [2.46, 5.1, 11.97], [0.82, 6.42, 12.01], [2.46, 10.62, 12.37], [0.82, 9.22, 13.23], [2.46, 7.73, 13.28], [0.82, 2.32, 13.54], [2.46, 3.81, 13.59], [0.82, 5.21, 14.45], [2.46, 1.01, 14.8], [0.82, 10.51, 14.84], [2.46, 6.75, 15.18], [2.46, 2.96, 15.8], [0.82, 7.85, 15.9], [0.82, 4.06, 16.52], [2.46, 0.3, 16.85], [0.82, 9.8, 16.9], [2.46, 5.6, 17.25], [0.82, 7.0, 18.11], [2.46, 8.49, 18.16], [0.82, 3.09, 18.42], [2.46, 1.6, 18.47], [0.82, 0.2, 19.33], [2.46, 4.4, 19.68], [0.82, 5.71, 19.73], [2.46, 9.47, 20.06], [2.46, 2.44, 20.68], [0.82, 8.37, 20.78], [0.82, 1.35, 21.41], [2.46, 5.1, 21.74], [0.82, 6.42, 21.78], [2.46, 10.62, 22.13], [0.82, 9.22, 22.99], [2.46, 7.73, 23.04], [0.82, 2.32, 23.3], [2.46, 3.81, 23.35], [0.82, 5.21, 24.21], [2.46, 1.01, 24.57], [0.82, 10.51, 24.61], [2.44, 6.76, 24.93], [2.45, 3.0, 25.56], [0.82, 7.8, 25.71], [0.83, 4.14, 26.31], [2.42, 0.36, 26.58], [0.87, 9.75, 26.53], [2.42, 5.59, 27.12], [0.82, 7.15, 28.15], [2.49, 8.6, 27.9], [0.79, 3.17, 28.22], [2.53, 1.55, 28.24], [0.93, 0.45, 29.24], [2.44, 4.49, 29.15], [0.83, 5.64, 29.83], [2.58, 9.63, 29.76], [0.81, 8.42, 30.0], [5.73, 2.87, 6.59], [4.09, 4.01, 6.88], [5.74, 0.19, 7.01], [4.1, 9.99, 7.59], [5.74, 5.67, 7.52], [4.1, 6.86, 8.32], [5.74, 8.45, 8.36], [4.1, 3.2, 8.77], [5.74, 1.74, 8.43], [4.1, 0.17, 9.46], [5.74, 4.37, 9.98], [4.1, 5.77, 9.99], [5.74, 9.45, 10.35], [5.74, 2.43, 10.92], [4.1, 8.4, 11.06], [4.1, 1.35, 11.64], [5.74, 5.1, 11.97], [4.1, 6.42, 12.01], [5.74, 10.62, 12.37], [4.1, 9.22, 13.23], [5.74, 7.73, 13.28], [4.1, 2.32, 13.54], [5.74, 3.81, 13.59], [4.1, 5.21, 14.45], [5.74, 1.01, 14.8], [4.1, 10.51, 14.84], [5.74, 6.75, 15.18], [5.74, 2.96, 15.8], [4.1, 7.85, 15.9], [4.1, 4.06, 16.52], [5.74, 0.3, 16.85], [4.1, 9.8, 16.9], [5.74, 5.6, 17.25], [4.1, 7.0, 18.11], [5.74, 8.49, 18.16], [4.1, 3.09, 18.42], [5.74, 1.6, 18.47], [4.1, 0.2, 19.33], [5.74, 4.4, 19.68], [4.1, 5.71, 19.73], [5.74, 9.47, 20.06], [5.74, 2.44, 20.68], [4.1, 8.37, 20.78], [4.1, 1.35, 21.41], [5.74, 5.1, 21.74], [4.1, 6.42, 21.78], [5.74, 10.62, 22.13], [4.1, 9.22, 22.99], [5.74, 7.73, 23.04], [4.1, 2.32, 23.3], [5.74, 3.81, 23.35], [4.1, 5.21, 24.21], [5.74, 1.01, 24.57], [4.1, 10.51, 24.61], [5.73, 6.77, 24.94], [5.73, 2.88, 25.72], [4.08, 7.84, 25.66], [4.06, 4.1, 26.25], [5.81, 0.24, 26.59], [4.09, 9.83, 26.66], [5.72, 5.6, 27.16], [4.05, 7.04, 27.85], [5.69, 8.53, 27.83], [4.11, 3.18, 28.29], [5.74, 1.79, 27.91], [4.12, 0.2, 28.81], [5.65, 4.64, 29.11], [3.96, 5.9, 29.68], [5.9, 9.82, 29.4], [2.87, 8.6, 32.07], [4.08, 4.99, 45.04], [2.16, 6.79, 45.3], [6.16, 6.78, 44.33], [1.48, 4.98, 43.51], [3.61, 6.78, 43.01], [5.45, 4.98, 42.39], [0.68, 6.78, 41.5], [2.75, 4.98, 41.02], [4.69, 6.79, 40.2], [2.17, 6.78, 39.27], [0.21, 4.97, 39.14], [3.49, 4.97, 37.83], [5.45, 6.78, 37.7], [1.41, 6.79, 36.76], [6.03, 4.97, 35.89], [3.89, 6.77, 35.51], [2.26, 5.01, 34.32], [0.36, 6.74, 34.14], [4.78, 4.95, 33.43], [3.19, 6.63, 31.46], [5.65, 6.75, 31.91], [0.86, 4.93, 31.7], [4.08, 8.59, 45.04], [2.16, 10.39, 45.3], [6.16, 10.39, 44.33], [1.48, 8.59, 43.51], [3.61, 10.39, 43.01], [5.45, 8.58, 42.39], [0.68, 10.39, 41.5], [2.75, 8.59, 41.02], [4.69, 10.4, 40.2], [2.17, 10.39, 39.27], [0.21, 8.57, 39.14], [3.49, 8.57, 37.83], [5.45, 10.39, 37.7], [1.41, 10.39, 36.76], [5.99, 8.58, 35.89], [3.89, 10.32, 35.49], [2.22, 8.55, 34.34], [0.34, 10.43, 34.1], [4.65, 8.51, 33.35], [2.79, 10.61, 32.58], [5.45, 10.49, 31.89], [0.88, 8.59, 31.91], [4.08, 1.38, 45.04], [2.16, 3.18, 45.3], [6.16, 3.18, 44.33], [1.48, 1.38, 43.51], [3.61, 3.18, 43.01], [5.45, 1.38, 42.39], [0.68, 3.18, 41.5], [2.75, 1.38, 41.02], [4.69, 3.19, 40.2], [2.17, 3.18, 39.27], [0.21, 1.36, 39.14], [3.49, 1.37, 37.83], [5.45, 3.18, 37.7], [1.41, 3.18, 36.76], [6.01, 1.39, 35.9], [3.88, 3.27, 35.5], [2.25, 1.42, 34.71], [0.41, 3.17, 33.92], [4.77, 1.49, 33.51], [2.86, 3.01, 32.28], [5.48, 3.14, 31.55], [0.84, 1.31, 31.2]], "largest_force_eV_per_A": 0.042}, "notes_on_the_results": {"warnings": ["Alone, the slab of Zr₃N₄ has states deep in its gap, as a face that isn't fully reconstructed does. Its bare levels, the dipole and the work may therefore be far from a real surface's, and so may the line-up where the crystals hardly bond.", "The Fermi level has reached r²SCAN's own conduction band, whose carriers hold it back, so the barriers are less sure. The edges are read just behind the relaxed atoms.", "The joined cell has rearranged, moving an atom of N in Zr₃N₄ by 2.0 Å, and another search could end elsewhere.", "The crystals have begun to react or mix, and the values include that. These atoms have lost at least half of their shortest bonds to their own crystal, and are bonded to the other: 1 N of Zr₃N₄ (from Zr to Ti)."]}, "run_times": ["structure search with the learned potential PET-MAD and D3 (206 atoms): 699 s on 16 vCPUs (AMD EPYC).", "r²SCAN+rVV10 potentials and edges of a bulk crystal in our DFT code (28 atoms): 6 s on 16 vCPUs (AMD EPYC).", "HSE06 band edges of a bulk crystal in our DFT code (28 atoms): 8 s on 60 vCPUs (Intel Xeon).", "r²SCAN+rVV10 relaxation of a slab in our DFT code, 7 runs (66 to 206 atoms): 166 to 3,898 s each on 16 vCPUs (AMD EPYC, Intel Xeon).", "r²SCAN+rVV10 single point of a slab in our DFT code, 3 runs (206 atoms): 351 to 385 s each on 60 vCPUs (Intel Xeon).", "r²SCAN+rVV10 single point of a slab in our DFT code, 4 runs (66 to 140 atoms): 107 to 214 s each on 16 vCPUs (AMD EPYC, Intel Xeon)."]}